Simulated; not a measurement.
{"formula": "CuMgPt2O6", "space_group": "Cmmm", "property": "magnetic ground state among collinear orders", "method": {"name": "r²SCAN", "program": "dft", "known_error": "On insulators without a U in our tests, it told rightly whether a magnet has a net moment or is an antiferromagnet in 124 of 135, missed measured ordered moments by 0.4 μB on average, and gave an order to 9 of 22 that really have none. Its competing phases and elements may have used any of our builds. Put on one zero, their energies agreed within 0.13 meV per atom in nine of ten, but about one magnetic run in fifty ended in another state."}, "notes": ["The moments are spins alone, and a site's is that within a sphere whose radius is about 0.4 of its atom's shortest bond.", "A label such as O2 counts that element's sites, in the structure's order.", "The values with spin–orbit coupling rest on a further run, with no atom moved and the spins started along c. All the others leave it out."], "caution": "Some of these results are doubtful; see the notes after them.", "values": {"magnetic_order": "antiferromagnetic", "kind_of_order_is_decided_in_this_method": true, "net_moment_μB_per_formula_unit": 0.0, "site_moments_μB": {"Cu": [0.57, -0.57], "O2": [0.09, -0.09]}, "with_spin_orbit": {"sizes_of_spin_moments_μB": {"Cu": 0.57}}, "without_it_on_the_same_k_points": {"sizes_of_spin_moments_μB": {"Cu": 0.57}}, "list_of_orders": [{"order": "the ground state's order (spins opposed in all of the Cu–Cu pairs at 3.15 Å and all at 6.04 Å)", "energy_meV_per_magnetic_atom": -5.2}, {"order": "spins opposed in all of the Cu–Cu pairs at 3.15 Å and half at 6.04 Å", "energy_meV_per_magnetic_atom": -0.7}, {"order": "parallel spins", "energy_meV_per_magnetic_atom": 0}, {"order": "spins opposed in half of the Cu–Cu pairs at 3.15 Å and all at 6.04 Å", "energy_meV_per_magnetic_atom": 0.6}]}, "structure": {"cell": {"a": 6.974, "b": 9.858, "c": 3.15}, "sites": [["Cu", "2a", 0, 0, 0], ["Mg", "2b", 0.5, 0, 0], ["Pt", "4f", 0.25, 0.25, 0.5], ["O", "4j", 0, 0.3546, 0.5], ["O", "8p", 0.2032, 0.127, 0]], "relaxed_in": "r²SCAN", "starting_structure": "a guess, made by putting other elements into another crystal's structure, and relaxing or resizing it with learned potentials"}, "ground_state": {"method": "r²SCAN", "program": "dft", "energy_above_hull_meV_per_atom": 0}, "notes_on_the_results": {"notes": ["By their coarse meshes of k-points, the list's energies can be several meV off.", "Spins are opposed in all of the Cu–Cu pairs at 3.15 Å.", "This is the lowest state found from nine collinear starts. The list's distances and energies, per Cu, are from rougher runs with fewer k-points, on the structure relaxed from parallel spins. With the full k-points, and relaxed only where that promised a gain, this state lies 5.2 meV per Cu below parallel spins. Relaxing this order promised next to no gain, so its structure is the one to which the parallel start relaxed. The list leaves out further states, from +1.1 up.", "Without a U, the gap in r²SCAN of a compound with moments on an open d shell can be several times too narrow."]}}